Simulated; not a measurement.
{"material": "P-4m2 Ga₂AsP(100) [zincblende (110)] on P4/nmm PrOI(001)", "family": "junctions of semiconductors and insulators", "design": {"substrate": "PrOI", "film": "Ga2AsP", "fit": 1}, "method": "One abrupt interface between two stoichiometric slabs in vacuum, at 0 K, with the film strained to the substrate. Indices are on the axes of each space group's standard setting. Each crystal was relaxed beforehand in r²SCAN+rVV10 in VASP. The learned potential PET-MAD ranked its faces and endings, and with D3 chose the arrangement, and but for magnetic metals and some other magnets set the film's thinning and inner displacements and each slab's far face, which DFT holds as they are. r²SCAN+rVV10 in our DFT code (PAW, 480 eV, dipole correction) relaxed up to 6 Å on each side of the interface, and the same atoms of each slab alone, for up to three pairs of endings. The values are those of the pair with the highest work of separation less the cost of its two cuts, which is the potential's less what the bare slabs gain in DFT. Band edges are those of the unstrained bulk crystals in HSE06, plus any spin–orbit shift from r²SCAN in VASP, lined up by the atoms' potentials in each slab's middle, and followed to the interface along any field there.", "check_against_measurements": {"summary": "The valence offsets were compared with published measurements on 103 pairs, whatever face was measured, and the conduction offsets on 40, many of them derived from measured gaps. They were 0.91 and 0.93 eV off (root mean square). Half of the valence offsets were within 0.38 eV, but 19 missed by over 1 eV, and the worst by 3.9 eV. Sorted afterwards, those with a face that is said to be made neutral by a partly filled plane, or with a warning of a field, did no better than predicting no change, and those with a gap of over 6 eV were about 1.2 eV off. The work and the dipole are unchecked. About a fifth of the library was added after this comparison: most of its magnets, ordered alloys and semimetals, every crystal of over 24 atoms, and those with Pr, Nd or a noble gas.", "properties": {"valence offset": {"bar": "missed, with a mean error in a change of 0.92 eV, against a bar of 0.35 and 1.76 for predicting no change", "least_change_taken_as_resolved": "0.95 eV"}, "conduction offset": {"bar": "missed, with a mean error in a change of 0.70 eV, against a bar of 0.35 and 1.42 for predicting no change", "least_change_taken_as_resolved": "0.95 eV"}}}, "warnings": ["Under this face, Ga₂AsP's ordered cell has planes with unlike shares of As and P, where a random alloy's are alike. So its bare levels and the values belong to this ordering and ending, and needn't be the alloy's.", "The 4f electrons of Pr are held in the core, as for a trivalent atom, by pslibrary's PAW files with an added f projector that was set by agreement with VASP.", "In real PrOI, 4f levels can lie inside this gap, which may then be narrower by over 1 eV, with a higher valence edge, and neither code has them.", "Ga₂AsP is a small ordered cell, which stands for a crystal whose mixed atoms are usually disordered. Its gap and band edges may differ from a random one's by a few tenths of an eV.", "Nothing tests how far the two crystals would react in time, or whether this interface could be grown. Other faces, endings or oxygen contents can give very different values."], "substrate": {"formula": "PrOI", "space_group": "P4/nmm", "lattice_lengths_A": [4.105, 4.105, 9.232], "face": "(001)", "cells_in_the_ending": 1, "outer_planes_before_relaxing": "I, Pr at 1.9 Å", "on_the_relaxed_bare_face": "each element's outermost atom lies at a depth of 0.0 Å for I, 1.9 Å for Pr and 3.1 Å for O", "hse06_gap_eV": 4.32, "r2scan_rvv10_gap_without_spin_orbit_coupling_eV": 4.03, "spin_orbit_coupling_included": true, "bare_ionisation_energy_eV": 6.76, "bare_electron_affinity_eV": 2.44}, "film": {"formula": "Ga2AsP", "space_group": "P-4m2", "lattice_lengths_A": [3.912, 3.912, 5.561], "face": "(100)", "cells_in_the_ending": 1, "outer_planes_before_relaxing": "GaP, GaAs at 2.0 Å", "on_the_relaxed_bare_face": "each element's outermost atom lies at a depth of 0.0 Å for P, 0.5 Å for Ga and 2.0 Å for As", "note": "The lattice lengths are the unstrained crystal's, and the bare levels the strained film's.", "hse06_gap_eV": 1.76, "r2scan_rvv10_gap_without_spin_orbit_coupling_eV": 1.45, "spin_orbit_coupling_included": true, "bare_ionisation_energy_eV": 5.46, "bare_electron_affinity_eV": 3.7}, "fit": "3 cells of Ga₂AsP(100) on 4 of PrOI(001), with [001] along [110], in 67.4 Å² and 120 atoms; the film is strained by +4.4% and −1.1% in the plane and −1.1% along its normal", "values": {"valence_offset_eV": 1.43, "conduction_offset_eV": -1.13, "work_of_separation_J_per_m2": 0.18, "shortest_distance_across_A": 3.78, "interface_dipole_eV": 0.12, "alignment": "straddling (type I), with the lower conduction edge in Ga₂AsP and the higher valence edge in Ga₂AsP"}, "standard_errors": {"work_of_separation_J_per_m2": 0.01, "valence_offset_eV": 0.02, "conduction_offset_eV": 0.02, "interface_dipole_eV": 0.03}, "definitions": {"valence_offset_eV": "The film's valence edge less the substrate's.", "conduction_offset_eV": "The film's conduction edge less the substrate's.", "work_of_separation_J_per_m2": "The energy to part the interface into two relaxed slabs, with the film still strained.", "shortest_distance_across_A": "The shortest distance between an atom of the substrate and one of the film.", "interface_dipole_eV": "How far joining raises the film's levels against the substrate's, from where a common vacuum level puts them.", "standard_errors": "Rough allowances for tied endings, a field in a slab, charge in r²SCAN's bands or a semimetal's gap on the k-mesh. They aren't statistical, and leave out the method's own error."}, "search": ["the learned potential PET-MAD, with D3's dispersion, relaxed 32 placings of 2 pairs of endings, and has a work of separation of 0.16 J/m² for this one", "PrOI ends, before relaxing and in one cell of its face, in I, Pr at 1.9 Å", "Ga₂AsP ends, before relaxing and in one cell of its face, in GaP, GaAs at 2.0 Å", "Ga₂AsP's indices are on its ordered cell's axes, and its (100) is the (110) face of its parent zincblende", "the potential has no spin, and was given La in place of Pr"], "other_endings": ["in the same DFT with Ga₂AsP ending in GaAs, GaP at 2.0 Å, which ranks 0.01 J/m² behind: valence offset +1.40 eV, conduction offset −1.17 eV, dipole +0.06 eV and work of separation 0.17 J/m², with a bare ionisation energy of 5.43 eV for Ga₂AsP and As–I nearest across (its joined cell's furthest atom, of Ga, moved 0.66 Å)", "another pair of endings ties with the first, in this ranking or in the potential's alone, so its values could have come first"], "bonding": "shortest distance across 3.78 Å (P–I, the film's atom first); contacts within 1.17 times their covalent radii and 0.7 Å of both atoms' shortest: none", "structure": {"cell_A": [[4.105, 4.105, 0.0], [-8.209, 8.209, 0.0], [0.0, 0.0, 53.76]], "symbols": "I Pr O O Pr I I Pr O O Pr I I Pr O O Pr I I Pr O O Pr I I Pr O O Pr I I Pr O O Pr I I Pr O O Pr I I Pr O O Pr I Ga As Ga P Ga As Ga P Ga As Ga P Ga As Ga P Ga As Ga P Ga As Ga P Ga As Ga P Ga As Ga P Ga As Ga P Ga As Ga P Ga As Ga P Ga As Ga P Ga As Ga P Ga As Ga P Ga As Ga P Ga As Ga P Ga As Ga P Ga As Ga P", "substrate_atoms": 48, "positions_from_the_learned_potential_A": [[-2.05, 4.1, 6.57], [-4.1, 6.15, 8.51], [-4.1, 4.1, 9.72], [-2.05, 6.15, 9.72], [-2.05, 4.1, 10.93], [-4.1, 6.16, 12.81], [-2.05, 4.1, 15.93], [-4.1, 6.16, 17.81], [-4.1, 4.1, 19.03], [-2.05, 6.15, 19.02], [-2.05, 4.11, 20.24], [-4.09, 6.19, 22.14], [-2.05, 8.21, 6.57], [-4.1, 10.26, 8.51], [-4.1, 8.21, 9.72], [-2.05, 10.26, 9.72], [-2.05, 8.21, 10.93], [-4.1, 10.26, 12.81], [-2.05, 8.21, 15.93], [-4.1, 10.26, 17.81], [-4.1, 8.21, 19.02], [-6.15, 6.16, 19.02], [-2.05, 8.21, 20.23], [-4.11, 10.23, 22.13], [-6.15, 8.21, 6.57], [0.0, 2.05, 8.51], [-8.2, 8.21, 9.72], [-6.15, 10.26, 9.72], [-6.16, 8.21, 10.93], [0.0, 2.05, 12.81], [-6.16, 8.21, 15.93], [0.0, 2.05, 17.81], [0.0, 0.0, 19.03], [2.05, 2.05, 19.03], [-6.15, 8.21, 20.23], [0.01, 2.05, 22.19], [2.05, 4.1, 6.57], [0.0, 6.15, 8.51], [0.0, 4.1, 9.72], [2.06, 6.15, 9.72], [2.05, 4.1, 10.93], [0.0, 6.16, 12.81], [2.05, 4.1, 15.93], [0.0, 6.16, 17.81], [0.0, 4.1, 19.03], [-2.05, 2.05, 19.04], [2.05, 4.1, 20.24], [-0.03, 6.16, 22.16], [-6.71, 8.67, 46.45], [-4.48, 8.16, 47.19], [-3.53, 9.12, 45.12], [-3.9, 11.48, 44.99], [-7.0, 8.39, 43.06], [-4.57, 8.09, 43.11], [-3.54, 9.13, 41.15], [-3.91, 11.49, 41.15], [-7.01, 8.37, 39.21], [-4.59, 8.06, 39.22], [-3.54, 9.13, 37.28], [-3.91, 11.49, 37.28], [-7.01, 8.37, 35.35], [-4.59, 8.06, 35.35], [-3.54, 9.13, 33.42], [-3.91, 11.49, 33.41], [-7.01, 8.37, 31.48], [-4.59, 8.06, 31.48], [-3.52, 9.12, 29.55], [-3.89, 11.49, 29.56], [-7.02, 8.37, 27.59], [-4.6, 8.04, 27.6], [-3.26, 9.38, 26.09], [-3.79, 11.58, 25.58], [-1.24, 3.19, 46.45], [0.99, 2.69, 47.19], [1.95, 3.65, 45.12], [1.57, 6.01, 44.99], [-1.53, 2.92, 43.06], [0.91, 2.62, 43.11], [1.94, 3.66, 41.15], [1.56, 6.02, 41.15], [-1.54, 2.89, 39.21], [0.88, 2.59, 39.22], [1.94, 3.66, 37.28], [1.56, 6.02, 37.28], [-1.54, 2.89, 35.35], [0.88, 2.59, 35.35], [1.94, 3.66, 33.42], [1.56, 6.02, 33.41], [-1.54, 2.89, 31.48], [0.88, 2.59, 31.48], [1.96, 3.65, 29.56], [1.58, 6.02, 29.55], [-1.54, 2.88, 27.59], [0.89, 2.58, 27.61], [2.22, 3.91, 26.09], [1.68, 6.1, 25.57], [-3.98, 5.93, 46.45], [-1.75, 5.42, 47.19], [-0.79, 6.39, 45.12], [-1.17, 8.74, 44.99], [-4.27, 5.65, 43.06], [-1.83, 5.35, 43.11], [-0.8, 6.4, 41.15], [-1.17, 8.75, 41.15], [-4.28, 5.63, 39.21], [-1.85, 5.33, 39.22], [-0.8, 6.4, 37.28], [-1.17, 8.75, 37.28], [-4.28, 5.63, 35.35], [-1.85, 5.33, 35.35], [-0.8, 6.4, 33.42], [-1.17, 8.75, 33.41], [-4.28, 5.63, 31.48], [-1.85, 5.33, 31.48], [-0.79, 6.39, 29.55], [-1.15, 8.75, 29.55], [-4.28, 5.62, 27.57], [-1.86, 5.3, 27.6], [-0.52, 6.62, 26.09], [-1.08, 8.81, 25.56]], "relaxed_positions_A": [[-2.05, 4.1, 6.57], [-4.1, 6.15, 8.51], [-4.1, 4.1, 9.72], [-2.05, 6.15, 9.72], [-2.05, 4.1, 10.93], [-4.1, 6.16, 12.81], [-2.05, 4.1, 15.93], [-4.1, 6.16, 17.81], [-4.1, 4.1, 19.0], [-2.05, 6.15, 18.99], [-2.05, 4.11, 20.18], [-4.09, 6.18, 22.06], [-2.05, 8.21, 6.57], [-4.1, 10.26, 8.51], [-4.1, 8.21, 9.72], [-2.05, 10.26, 9.72], [-2.05, 8.21, 10.93], [-4.1, 10.26, 12.81], [-2.05, 8.21, 15.93], [-4.1, 10.26, 17.81], [-4.11, 8.21, 18.99], [-6.16, 6.16, 18.99], [-2.05, 8.21, 20.17], [-4.11, 10.23, 22.05], [-6.15, 8.21, 6.57], [0.0, 2.05, 8.51], [-8.2, 8.21, 9.72], [-6.15, 10.26, 9.72], [-6.16, 8.21, 10.93], [0.0, 2.05, 12.81], [-6.16, 8.21, 15.93], [0.0, 2.05, 17.81], [-0.0, 0.0, 19.0], [2.05, 2.05, 19.0], [-6.16, 8.21, 20.18], [0.01, 2.05, 22.09], [2.05, 4.1, 6.57], [0.0, 6.15, 8.51], [0.0, 4.1, 9.72], [2.06, 6.15, 9.72], [2.05, 4.1, 10.93], [0.0, 6.16, 12.81], [2.05, 4.1, 15.93], [0.0, 6.16, 17.81], [-0.0, 4.1, 19.0], [-2.05, 2.05, 19.0], [2.05, 4.1, 20.18], [-0.03, 6.16, 22.07], [-6.7, 8.67, 46.43], [-4.47, 8.16, 47.16], [-3.51, 9.13, 45.09], [-3.89, 11.48, 44.96], [-6.99, 8.39, 43.03], [-4.55, 8.09, 43.08], [-3.52, 9.14, 41.12], [-3.89, 11.49, 41.12], [-7.0, 8.37, 39.19], [-4.57, 8.07, 39.19], [-3.52, 9.14, 37.26], [-3.89, 11.49, 37.25], [-7.0, 8.37, 35.32], [-4.57, 8.07, 35.32], [-3.52, 9.14, 33.39], [-3.89, 11.49, 33.39], [-7.0, 8.37, 31.45], [-4.57, 8.07, 31.46], [-3.51, 9.13, 29.52], [-3.88, 11.49, 29.53], [-7.01, 8.37, 27.57], [-4.59, 8.05, 27.57], [-3.26, 9.39, 26.08], [-3.78, 11.59, 25.56], [-1.22, 3.2, 46.43], [1.01, 2.69, 47.16], [1.96, 3.65, 45.09], [1.58, 6.01, 44.96], [-1.51, 2.92, 43.03], [0.92, 2.62, 43.08], [1.95, 3.66, 41.12], [1.58, 6.02, 41.12], [-1.52, 2.9, 39.19], [0.9, 2.59, 39.19], [1.95, 3.66, 37.26], [1.58, 6.02, 37.25], [-1.52, 2.9, 35.32], [0.9, 2.59, 35.32], [1.95, 3.66, 33.39], [1.58, 6.02, 33.39], [-1.52, 2.9, 31.45], [0.9, 2.59, 31.46], [1.96, 3.66, 29.53], [1.59, 6.02, 29.53], [-1.54, 2.88, 27.56], [0.89, 2.58, 27.58], [2.23, 3.92, 26.08], [1.69, 6.11, 25.55], [-3.96, 5.93, 46.43], [-1.73, 5.43, 47.16], [-0.77, 6.39, 45.09], [-1.15, 8.75, 44.96], [-4.25, 5.66, 43.03], [-1.81, 5.36, 43.08], [-0.78, 6.4, 41.12], [-1.16, 8.76, 41.12], [-4.26, 5.63, 39.19], [-1.84, 5.33, 39.19], [-0.78, 6.4, 37.26], [-1.16, 8.76, 37.25], [-4.26, 5.63, 35.32], [-1.84, 5.33, 35.32], [-0.78, 6.4, 33.39], [-1.16, 8.76, 33.39], [-4.26, 5.63, 31.45], [-1.84, 5.33, 31.46], [-0.78, 6.39, 29.52], [-1.15, 8.76, 29.52], [-4.28, 5.62, 27.54], [-1.86, 5.3, 27.57], [-0.52, 6.63, 26.07], [-1.08, 8.82, 25.54]], "largest_force_eV_per_A": 0.015}, "run_times": ["structure search with the learned potential PET-MAD and D3 (120 atoms): 271 s on 16 vCPUs (AMD EPYC).", "r²SCAN+rVV10 potentials and edges of a bulk crystal in our DFT code, 2 runs (4 to 6 atoms): 7 to 8 s each on 16 vCPUs (Intel Xeon).", "HSE06 band edges of a bulk crystal in our DFT code (6 atoms): 26 s on 16 vCPUs (AMD EPYC).", "HSE06 band edges of a bulk crystal in our DFT code (4 atoms): 6 s on 16 vCPUs (AMD EPYC).", "r²SCAN+rVV10 relaxation of a slab in our DFT code, 5 runs (48 to 120 atoms): 65 to 549 s each on 16 vCPUs (AMD EPYC).", "r²SCAN+rVV10 single point of a slab in our DFT code, 5 runs (48 to 120 atoms): 29 to 179 s each on 16 vCPUs (AMD EPYC)."]}